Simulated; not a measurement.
{"film": "amorphous Sn–Zn oxide (Sn:Zn = 1:1)", "defect": "an oxygen vacancy", "series": "Oxygen vacancies in amorphous Sn–Zn oxide (Sn:Zn = 1:1), from site to site", "method": "Plane-wave PAW DFT in our DFT code, at the one k-point (¼, ¼, ¼) and at the film's own fixed lattice. r²SCAN found the structures, with the middle of a smooth cutoff at 330 eV in the searches and then at 540 eV. HSE06, DD-PBE0 and HISS are single points at those structures, at 510 eV. DD-PBE0 has 1/ε∞ = 0.263 of exact exchange, by the film's calculated ε∞, and HISS is a double range-separated hybrid. An even number of electrons was relaxed without spin, and then tested for a lower magnetic state in r²SCAN, but in the hybrids only at saddles with a narrow gap. \"HSE06, relaxed\" is no single point, but has each structure converged again in HSE06. At each charge DFT relaxed starting structures about the site, and for a full shell that stayed there a learned potential proposed more. The lowest form at the site was taken, which needn't be the lowest in the cell. Where hops were searched, it then settled, step by step, into any lower minimum that it reaches with its electrons kept, either over less than 0.2 eV or, if that minimum is no hop away, by a way no higher than its lowest hop. Values are for the settled form unless they say otherwise. A vacancy lies at that O site of the perfect film which is left over when all O are matched to those by the least movement, so it can move while trapped electrons stay on some of the same metals. An ionised one often settles at another site, and its main level then includes that move. Annealing, which wasn't done, would let an ionised one find lower sites and the glass close up further about it, and so raise its levels. Where no other start held two electrons, some moved metals or an O by 1 to 3 Å to make room for them, and how fast such a form arises is unknown. A hop moves an O or H by over 1.5 Å to another site, or changes what an H is bonded to. It keeps any trapped electrons at every minimum and saddle on its way, and in r²SCAN has a barrier back of at least 0.15 eV. Its barrier is r²SCAN's highest saddle over the start, with no zero-point energy or correction for images. Where it has several, those within 0.1 eV of that one were tested too, and some lower ones, as where its prefactor is large. Its rate adds the waiting time over any of them that lengthens the wait by a quarter or more in some method. An untested one may still be the slowest. A rate is along that one way, and counts no time in any minimum but the start. A hop's end may fall further. A single hop may be undone, so these aren't the activation energies of diffusion. Climbing-image nudged elastic bands (NEBs) ran towards the likeliest neighbouring minima. A saddle was sought at each hump, and any that converged was relaxed down both sides, until saddles, or NEBs with no hump, joined the two ends, or a few rounds had run. The lowest hops found are given, with each sort of end in turn. Rates are from harmonic transition-state theory with quantum modes and no thermal expansion, times Skodje and Truhlar's tunnelling factor for a parabolic barrier. A prefactor is one saddle's rate divided by exp(−barrier/kT), so it includes the zero-point energy, which the barrier leaves out. Every method's rate has r²SCAN's prefactor, in which any other mode within 15 cm⁻¹ of zero counts as 15. The modes are the whole cell's, at the lower cutoff. Structures and charges are r²SCAN's. A metal counts as bonded to O and to H within 2.6 and 2.35 Å for Sn and 2.5 and 2.25 Å for Zn. A bond to O is broken or made if it passes that by 0.15 Å on both sides. Coordinates are in Å from the O, the vacant site, the H or the middle of two H.", "film's_making": "The film is modelled by 6 cubic and periodic cells of 155 atoms, with no surface and no hydrogen of their own. They're fully oxidised (Sn at +4, Zn at +2), so no cation dopes them, and they have no carriers. A learned potential cooled each from a melt, at 30 K/ps from 1,900 to 700 K, at no pressure. Its cations began mixed at random, and cells so small can't show whether they would separate. r²SCAN relaxed the cells to zero pressure, though a cube keeps a shear stress, mostly of 1 to 2 GPa, and aged them: it put a vacancy (neutral, and +2) or a proton at each O, or a hydride beside each metal atom, relaxed, undid that and relaxed again, and kept forms that were over 0.04 eV lower with no O–O or metal–metal bond. A wider search can still find lower ones. A sputtered or ALD film isn't made so, and its structure may differ.", "known_errors": "A random sample of defects was repeated, across some tens of amorphous oxides of In or Sn with various other cations. At the same structures, 55 r²SCAN barriers differed in VASP by 0.04 eV (root mean square; 5% of their mean). Against the RPA at the same structures, 227 barriers differed by 14% of their mean in r²SCAN, 8% in HSE06, 7% in DD-PBE0 and 18% in HISS (root mean squares). On average r²SCAN's were 7% lower, and HISS's 7% higher. The following tests are of the same methods in amorphous In–Ga–Zn oxides, and not in this film. At 34 sites r²SCAN's search was repeated with twice the effort and another seed. Of their 50 lowest barriers, 37 stayed within 0.05 eV. The rest moved by a median of 24%, and three several-fold, mostly as the defect began in another form. At the full cutoff and with opposite finite differences, 12 hops' r²SCAN prefactors moved by 0.08 of a decade (root mean square; 20%), but the harmonic approximation itself wasn't tested. Converged again in cells eight times as large, in r²SCAN at the lower cutoff, 61 barriers moved by 0.10 eV (root mean square; 12% of their mean), and most where the defect rearranges the film widely. Nine more had saddles whose filled level lay over r²SCAN's conduction edge or within 0.3 eV of it, and at least four of those ionised. Even with their electrons kept at the defect, the nine fell by 25% on average (17% in HSE06 at those structures), and two by over 75%. ", "lab_check": "Nothing that this method gives for defects in this film has been checked against measurements. Against six measured amorphous oxides with Sn or Mg, HSE06's gaps were on average 31% too narrow, and HISS's and DD-PBE0's 12 and 15% off (root mean squares). What follows is of the same method in oxides of In, Ga and Zn alone. We found no measured barrier or rate that is known to be this defect's, so these values are unchecked. Models of films' anneals and transistors' drift that were built on like calculations have missed their tests against measurements.", "cell": {"atoms": "Sn31 Zn31 O93", "side_Å": 12.45, "film's_density_g/cm³": 6.2}, "site": "cell 3, site 98 (Sn2Zn2), an O that was chosen at random, apart from its cell's others", "charges": [{"charge": "+2", "start": {"vacant_O_site_in_the_perfect_film,_which_isn't_the_chosen_one": {"its_metals_(and_how_many_O_each_has)": "Zn at 2.03 Å (4 O), Sn at 2.08 Å (5 O), Sn at 2.28 Å (6 O)", "Bader_charge_e": -1.29, "electron's_potential_energy_over_the_mean_at_O_eV": -0.14}}, "search": "22 relaxations at neighbouring places, 63 NEBs and 58 saddles", "hops": [{"hop": "the vacancy moves", "saddles_on_the_way": 1, "at_the_highest": "a rearrangement on the way", "film's_change": {"furthest_move": "O by 1.87 Å", "move_over_0.5_Å": "3 O, 7 Zn and 2 Sn", "bonds_broken": "2 Sn–O and 7 Zn–O", "bonds_made": "1 Sn–O and 6 Zn–O"}, "saddle": {"its_unstable_mode_moves_most": "O", "moving_O's_metals": "Sn at 2.07 Å (5 O), Sn at 2.14 Å (5 O)", "atoms_within_3.5_Å_of_the_moving_O_xyz": "O 0.00 0.00 0.00; Sn -1.79 -0.85 0.62; Sn 2.00 0.42 -0.64; O -2.67 0.71 -0.47; Zn 1.61 -2.26 0.43; O 2.62 -0.70 0.86; Zn -1.65 2.34 -0.01; Zn -0.13 1.47 2.79; O 1.59 1.42 -2.38; O -1.31 -2.83 0.72; O -1.62 -0.83 2.67; O -1.77 2.00 1.91; O 0.87 -3.05 -1.22; O -1.15 1.79 -2.73; O 1.18 0.01 3.26", "imaginary_wavenumber_cm⁻¹": 72}, "end": {"metals_about_the_emptied_site": "Sn2Zn2"}, "end_over_the_start_eV": {"r²SCAN": 0.09, "HSE06": -0.01, "DD-PBE0": -0.04, "HISS": -0.25, "HSE06, relaxed": -0.01}, "barrier_eV": {"r²SCAN": 0.26, "HSE06": 0.31, "DD-PBE0": 0.31, "HISS": 0.35, "HSE06, relaxed": 0.32}, "barrier's_range_across_methods": {"eV": 0.09, "percent_of_their_mean": 28}, "zero-point_change_eV": -0.01, "rates": {"100 °C": {"prefactor_THz": 4.6, "log10_of_the_rate_per_second": {"r²SCAN": 9.1, "HSE06": 8.5, "DD-PBE0": 8.5, "HISS": 8.0, "HSE06, relaxed": 8.4}, "range_in_decades": 1.2}, "250 °C": {"prefactor_THz": 4.5, "log10_of_the_rate_per_second": {"r²SCAN": 10.1, "HSE06": 9.7, "DD-PBE0": 9.7, "HISS": 9.3, "HSE06, relaxed": 9.6}, "range_in_decades": 0.8}, "400 °C": {"prefactor_THz": 4.5, "log10_of_the_rate_per_second": {"r²SCAN": 10.7, "HSE06": 10.3, "DD-PBE0": 10.3, "HISS": 10.1, "HSE06, relaxed": 10.3}, "range_in_decades": 0.6}}}, {"hop": "the vacancy moves", "saddles_on_the_way": 3, "at_the_highest": "a rearrangement on the way", "film's_change": {"furthest_move": "O by 2.56 Å", "move_over_0.5_Å": "8 O, 1 Sn and 2 Zn", "bonds_broken": "4 Sn–O and 5 Zn–O", "bonds_made": "5 Sn–O and 5 Zn–O"}, "saddle": {"its_unstable_mode_moves_most": "O", "moving_O's_metals": "Zn at 1.98 Å (5 O), Sn at 2.07 Å (5 O), Zn at 2.48 Å (5 O)", "atoms_within_3.5_Å_of_the_moving_O_xyz": "O 0.00 0.00 0.00; Zn -1.37 1.36 -0.44; Sn 1.90 -0.21 -0.80; Zn -0.21 0.65 2.38; Sn -2.17 -1.58 0.53; O -1.82 1.39 1.62; O -2.81 -0.10 -0.68; O 2.43 -1.45 0.65; O 1.58 0.75 -2.61; O -1.16 1.08 -2.80; O 1.03 -0.77 3.04; Zn 1.49 -3.05 0.28; O -1.81 -1.50 2.53", "imaginary_wavenumber_cm⁻¹": 61}, "end": {"metals_about_the_emptied_site": "SnZn2"}, "end_over_the_start_eV": {"r²SCAN": -1.0, "HSE06": -1.01, "DD-PBE0": -1.01, "HISS": -0.98, "HSE06, relaxed": -1.01}, "barrier_eV": {"r²SCAN": 0.42, "HSE06": 0.54, "DD-PBE0": 0.55, "HISS": 0.76, "HSE06, relaxed": 0.53}, "barrier's_range_across_methods": {"eV": 0.34, "percent_of_their_mean": 61}, "zero-point_change_eV": -0.06, "other_saddles_that_slow_it": [{"over_r²SCAN's_highest_eV": {"r²SCAN": -0.03, "HSE06": -0.12, "DD-PBE0": -0.13, "HISS": -0.29}, "imaginary_wavenumber_cm⁻¹": 50, "zero-point_change_eV": -0.02, "prefactor_THz": {"100 °C": 8.9, "250 °C": 8.5, "400 °C": 8.3}}], "rates": {"100 °C": {"prefactor_THz": 100.0, "log10_of_the_rate_per_second": {"r²SCAN": 7.6, "HSE06": 6.7, "DD-PBE0": 6.5, "HISS": 3.8, "HSE06, relaxed": 6.8}, "range_in_decades": 3.8}, "250 °C": {"prefactor_THz": 85.0, "log10_of_the_rate_per_second": {"r²SCAN": 9.1, "HSE06": 8.5, "DD-PBE0": 8.4, "HISS": 6.6, "HSE06, relaxed": 8.6}, "range_in_decades": 2.4}, "400 °C": {"prefactor_THz": 78.0, "log10_of_the_rate_per_second": {"r²SCAN": 9.9, "HSE06": 9.5, "DD-PBE0": 9.5, "HISS": 8.2, "HSE06, relaxed": 9.6}, "range_in_decades": 1.7}}, "notes": ["Its rates count the other saddle given too, while the barrier and the prefactor beside them are those of r²SCAN's highest alone. A height over it is from single points at both saddles, as the search left them, with spin tested only at a narrow gap. Relaxed HSE06 takes HSE06's."]}, {"hop": "the vacancy moves", "saddles_on_the_way": 6, "at_the_highest": "a rearrangement on the way", "film's_change": {"furthest_move": "O by 2.57 Å", "move_over_0.5_Å": "10 O, 1 Sn and 9 Zn", "bonds_broken": "4 Sn–O and 12 Zn–O", "bonds_made": "4 Sn–O and 9 Zn–O"}, "saddle": {"its_unstable_mode_moves_most": "O", "moving_O's_metals": "Zn at 1.94 Å (4 O), Sn at 1.97 Å (6 O), Zn at 2.07 Å (4 O), Sn at 2.59 Å (7 O)", "atoms_within_3.5_Å_of_the_moving_O_xyz": "O 0.00 0.00 0.00; Zn 1.29 -0.70 -1.26; Sn -0.26 1.84 0.65; Zn -1.81 -0.68 0.74; Sn 1.23 -1.19 1.93; O 1.81 -2.03 0.14; O -0.66 -1.77 1.97; O 0.49 0.91 2.58; O -2.11 1.04 1.50; O 1.60 2.63 0.31; O 0.23 -1.58 -2.65; O -1.18 2.73 -0.92; O -1.97 -2.42 0.00; O 2.82 0.53 -1.31; O 2.93 0.19 1.78; Zn -0.74 0.07 -3.39; O -2.51 -0.83 -2.29", "imaginary_wavenumber_cm⁻¹": 68}, "end": {"metals_about_the_emptied_site": "SnZn3"}, "end_over_the_start_eV": {"r²SCAN": -1.23, "HSE06": -1.24, "DD-PBE0": -1.24, "HISS": -1.28, "HSE06, relaxed": -1.22}, "barrier_eV": {"r²SCAN": 0.71, "HSE06": 0.76, "DD-PBE0": 0.75, "HISS": 0.72}, "barrier's_range_across_methods": {"eV": 0.05, "percent_of_their_mean": 6}, "zero-point_change_eV": 0.05, "other_saddles_that_slow_it": [{"over_r²SCAN's_highest_eV": {"r²SCAN": -0.01, "HSE06": 0.04, "DD-PBE0": 0.06, "HISS": 0.15}, "imaginary_wavenumber_cm⁻¹": 68, "zero-point_change_eV": 0.0, "prefactor_THz": {"100 °C": 8.1, "250 °C": 8.4, "400 °C": 8.6}}, {"over_r²SCAN's_highest_eV": {"r²SCAN": -0.06, "HSE06": -0.11, "DD-PBE0": -0.12, "HISS": -0.17}, "imaginary_wavenumber_cm⁻¹": 47, "zero-point_change_eV": 0.09, "prefactor_THz": {"100 °C": 0.14, "250 °C": 0.22, "400 °C": 0.26}}], "rates": {"100 °C": {"prefactor_THz": 2.0, "log10_of_the_rate_per_second": {"r²SCAN": 2.2, "HSE06": 1.7, "DD-PBE0": 1.7, "HISS": 1.1}, "range_in_decades": 1.1}, "250 °C": {"prefactor_THz": 2.8, "log10_of_the_rate_per_second": {"r²SCAN": 5.0, "HSE06": 4.7, "DD-PBE0": 4.7, "HISS": 4.5}, "range_in_decades": 0.5}, "400 °C": {"prefactor_THz": 3.2, "log10_of_the_rate_per_second": {"r²SCAN": 6.5, "HSE06": 6.3, "DD-PBE0": 6.3, "HISS": 6.3}, "range_in_decades": 0.2}}, "notes": ["At the saddle, relaxing in HSE06 led to another structure, with a move of 0.9 Å, so that has no value.", "Its rates count the other saddles given too, while the barrier and the prefactor beside them are those of r²SCAN's highest alone. A height over it is from single points at both saddles, as the search left them, with spin tested only at a narrow gap."]}]}, {"charge": "0", "start": {"vacant_O_site_in_the_perfect_film": {"its_metals_(and_how_many_O_each_has)": "Sn at 2.02 Å (5 O), Zn at 2.06 Å (4 O), Sn at 2.13 Å (6 O), Zn at 2.34 Å (6 O)", "Bader_charge_e": -1.3, "electron's_potential_energy_over_the_mean_at_O_eV": -0.55}, "trapped_electrons": {"of_the_highest_filled_level": "Sn with 4 O has 23% (and gains 0.95 e), Zn with 3 O has 5% (and gains 0.10 e)", "closest_of_those_metals": "Sn–Zn at 2.84 Å, against 3.04 in the perfect film"}}, "search": "15 relaxations at neighbouring places, 30 NEBs and 29 saddles", "ionising": "It can give electrons to the conduction band. In r²SCAN the lowest such way found has its top 0.55 eV over the start. That is only an upper bound, and has no rate, since the band lies well over its true edge at this k-point. That way is lower than any hop that was found at this charge, so in r²SCAN it would probably ionise first.", "hops": [{"hop": "the vacancy moves", "saddles_on_the_way": 2, "film's_change": {"furthest_move": "O by 2.66 Å", "move_over_0.5_Å": "3 O and 2 Zn", "bonds_broken": "2 Sn–O and 2 Zn–O", "bonds_made": "1 Sn–O and 5 Zn–O"}, "saddle": {"its_unstable_mode_moves_most": "O", "moving_O's_metals": "Zn at 2.00 Å (4 O), Sn at 2.12 Å (5 O)", "atoms_within_3.5_Å_of_the_moving_O_xyz": "O 0.00 0.00 0.00; Zn -1.49 1.27 -0.36; Sn 1.90 -0.31 -0.87; Zn -0.31 0.41 2.49; Sn -2.02 -1.69 0.47; O -1.85 1.27 1.68; Sn 0.88 2.65 0.53; O 2.37 -1.46 0.66; O -2.90 -0.07 -0.73; O 1.58 0.72 -2.67; O -1.14 1.00 -2.85; O 1.12 -0.88 3.09; O -1.69 -1.60 2.56; Zn 1.51 -3.10 0.33", "imaginary_wavenumber_cm⁻¹": 299}, "end": {"trapped_electrons": {"of_the_highest_filled_level": "Sn with 3 O has 31% (and gains 1.04 e)"}, "metals_about_the_emptied_site": "Sn2Zn"}, "end_over_the_start_eV": {"r²SCAN": -0.96, "HSE06": -1.01, "DD-PBE0": -1.03, "HISS": -1.06, "HSE06, relaxed": -1.02}, "barrier_eV": {"r²SCAN": 0.76, "HSE06": 1.05, "DD-PBE0": 1.13, "HISS": 1.49, "HSE06, relaxed": 1.04}, "barrier's_range_across_methods": {"eV": 0.73, "percent_of_their_mean": 67}, "zero-point_change_eV": -0.08, "rates": {"100 °C": {"prefactor_THz": 61.0, "log10_of_the_rate_per_second": {"HSE06": -0.4, "DD-PBE0": -1.4, "HISS": -6.4, "HSE06, relaxed": -0.3}, "range_in_decades": 6.1}, "250 °C": {"prefactor_THz": 44.0, "log10_of_the_rate_per_second": {"HSE06": 3.5, "DD-PBE0": 2.8, "HISS": -0.7, "HSE06, relaxed": 3.6}, "range_in_decades": 4.3}, "400 °C": {"prefactor_THz": 39.0, "log10_of_the_rate_per_second": {"HSE06": 5.7, "DD-PBE0": 5.1, "HISS": 2.4, "HSE06, relaxed": 5.8}, "range_in_decades": 3.4}}, "notes": ["At the saddle, in r²SCAN, the highest filled level lies over the conduction edge or within 0.3 eV of it, so in a larger cell the band may take its electrons.", "At the saddle, in HSE06, DD-PBE0 and HISS, two electrons are unpaired, though the structure was found without spin."]}], "notes": ["The search went on past any minimum in which its electrons stayed on the same two metals, or in the same lone pair of a Sn, Sb or Ge, and counted that as its own site."]}], "note_on_the_runs": "A run of rough relaxations has up to four, with the time of all and the steps of the longest.", "run_times": ["rough r²SCAN relaxations of a search, in our DFT code, 12 runs (154 atoms): 103 to 2,385 s each on 4 vCPUs (AMD EPYC, Intel Xeon).", "rough r²SCAN bands, with their saddles and descents, in our DFT code, 93 runs (154 atoms): 116 to 12,211 s each on 4 vCPUs (AMD EPYC, Intel Xeon).", "r²SCAN saddle search and single point, in our DFT code, 5 runs (154 atoms): 179 to 602 s each on 8 vCPUs (AMD EPYC, Intel Xeon).", "single points in HSE06, DD-PBE0, HISS, with the search for lower states, in our DFT code, 7 runs (154 atoms): 37 to 363 s each on one H100.", "HSE06 saddle search and single point, in our DFT code, 4 runs (154 atoms): 29 to 72 s each on one H100.", "r²SCAN relaxation and single point, in our DFT code, 4 runs (154 atoms): 125 to 313 s each on 8 vCPUs (AMD EPYC, Intel Xeon).", "single points in HSE06, DD-PBE0, HISS, with the search for lower states, in our DFT code (154 atoms): 635 s on 16 vCPUs (AMD EPYC).", "HSE06 relaxation and single point, in our DFT code, 4 runs (154 atoms): 22 to 29 s each on one H100.", "the whole cell's rough r²SCAN force constants, by finite differences, in our DFT code, 9 runs (154 atoms): 135 to 176 s each on one H100.", "single points in r²SCAN, HSE06, DD-PBE0, HISS, with the search for lower states, in our DFT code, 5 runs (154 atoms): 39 to 69 s each on one H100."]}